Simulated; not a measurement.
{"property": "nucleation of a metal on a surface: a small cluster, flat against heaped", "metal": "Re", "atoms": 5, "substrate": "bare GaAs(110)", "series": ["Re clusters on bare GaAs(110), by the number of atoms", "Clusters of 5 atoms on bare GaAs(110), by the metal", "Clusters of 5 Re atoms, by the substrate"], "slab": "The slab was cut from the bulk crystal, with 5 atomic layers and a bare, relaxed back. The lowest 2 are held. Its cell has 60 atoms.", "method": "Plane-wave PAW DFT, with a dipole correction, a 2×2 k-mesh shifted off Γ and 0.03 eV of Gaussian smearing, from which the energies are extrapolated to none. r²SCAN+rVV10 (cutoff 450 eV) chose the structures. PBEsol (420 eV) and rev-vdW-DF2 (420 eV) relaxed those again wherever they give a value, with no wider search. All are on r²SCAN+rVV10's lattice. In the DFT code each final energy had a search for lower electronic states with collinear spins, which doesn't try every magnetic order. There is no spin–orbit, zero-point or thermal term, and no vibrations were calculated. The free atom is in each method's lowest state, which needn't be the real atom's.", "search": "The learned potentials PET-MAD-S v1.6.0 and PET-OMat-S v1.0.0 (with D3) and a third one relaxed 506 random, grown and altered starts, and any that split or came within 4.3 Å of its periodic image was dropped. r²SCAN+rVV10 at 450 eV on a 1×1 k-mesh shifted off Γ began to relax 26 of their low structures, and went on with 6, of which 3 had the full settings. A potential also chose some of the relaxations' steps, but every structure here ends on DFT's own forces (at most 0.06 eV/Å, or 0.08 in the other relaxed methods).", "definitions": "A cluster is heaped if an atom sits on top of others, or stands over 1.2 Å above one and clearly further from the slab, so an upright one counts. Any other is called flat, and can be tilted, puckered or even three-dimensional. Either may be a saddle. One under which a bond of the slab has parted counts apart, as reacted. Reactions, alloying and defects weren't searched for. But for their difference, the energies are of the lower of flat and heaped, and a positive binding is a gain.", "known_errors": "This method missed our own marks against measurements. In r²SCAN+rVV10, dimers' binding on metals had a median error of 47% (0.09 eV; always guessing the measured median gives 34%), too strong in 6 of 14, with the right sign in 10 of 11 changes over 0.1 eV. Lone atoms' binding, nearly all on metals, had a median error of 26% (0.53 eV; always guessing the measured median gives 15%), too strong in 21 of 26, with the right sign in 48 of 62 changes over 0.1 eV. Whether the flat cluster of six is the lower gave the observed wetting in 50 of 59 pairs, and wrongly said 'wets' in 9 and 'does not wet' in 0, while guessing that metals alone are wetted gets 50. No nitride, silica or passivated face was among these. A search of twice the effort from another seed, on 25 random pairs of this sort, ended over 0.1 eV lower for 8 of 129 structures and as much higher for 1 (by at most 1.2 eV, or 11% of that one's binding against free atoms). It found 6 forms that the first hadn't, and missed 3. With a denser mesh (and a metal one layer thicker) or a wider sheet, the binding per atom of 12 clusters of four against free atoms moved by at most 0.09 eV (2%). Heaped less flat moved by at most 0.11 eV (10% of its mean size), but for one case whose new search missed the lowest heap, by 2.0 eV.", "doubts": ["Some of these results are doubtful; see the notes after them."], "note": "Its flat form's atoms differ in height by 1.6 Å, so that form isn't a level layer.", "energies_eV": {"heaped less flat, for the whole cluster (positive if flat is lower)": {"r²SCAN+rVV10": -0.79}, "binding per atom, against lone adatoms": {"r²SCAN+rVV10": 1.41}, "binding of the last atom, against a lone adatom": {"r²SCAN+rVV10": 1.63}, "energy per atom over the bulk metal": {"r²SCAN+rVV10": 2.73}, "binding per atom, against free atoms": {"r²SCAN+rVV10": 5.23}, "binding against two clusters, of 3 and 2 atoms": {"r²SCAN+rVV10": 1.95}}, "changes_of_form": ["In PBEsol the heaped cluster reacted with the surface.", "In rev-vdW-DF2 the heaped cluster reacted with the surface."], "reacted_over_the_lowest_intact_in_r²SCAN+rVV10_eV": -4.21, "structures_in_r²SCAN+rVV10": {"surface_cell_ang": [[11.98, 0.0], [0.0, 11.3]], "flat": {"shape": "three-dimensional", "raised_atoms": 0, "distances_between_neighbours_ang": [2.31, 2.34, 2.34, 2.37, 2.55, 2.57, 3.2], "each_atom's_nearest_in_the_slab_ang": ["Ga 2.75, As 2.76, Ga 2.84, As 2.89, As 2.97", "As 2.52, Ga 2.60, Ga 2.65, As 2.73", "As 2.41, As 2.53, Ga 2.56", "As 2.45, Ga 2.48", "Ga 2.52, As 2.53, Ga 2.70"], "heights_over_the_clean_slab's_highest_atom_but_H_ang": [0.02, -0.22, 1.03, 1.33, 0.99], "largest_move_of_a_slab_atom_but_H_ang": 1.63, "bader_charge_e": 0.3, "atoms'_Hirshfeld_moments_muB": [0.0, 0.0, 0.3, 0.7, -0.1], "moment_of_the_cell_muB": 1.0, "highest_filled_and_lowest_empty_level_on_the_mesh_from_the_vacuum_eV": [-4.58, -4.11], "binding_within_the_cluster_lifted_off_and_frozen_eV": 15.07, "binding_of_that_frozen_cluster_to_the_slab_eV": 10.31, "distance_to_its_periodic_image_ang": 7.8, "atoms_from_its_middle_ang": ["Re 1.52 0.25 -0.61", "Re -1.03 0.55 -0.85", "Re -1.66 -1.33 0.40", "Re 0.86 -1.52 0.70", "Re 0.31 2.05 0.36"], "nearest_slab_atoms_ang": ["As -0.25 -1.99 -1.43", "Ga 2.34 -2.98 -0.64", "Ga 2.34 2.86 -0.90", "As -1.92 1.47 -3.02", "As -4.01 -1.04 -0.50", "As 0.13 4.46 -0.38", "Ga -2.28 -3.70 -0.33", "Ga -1.91 3.00 -0.83", "Ga 0.23 0.14 -3.14", "As 2.35 1.40 -2.98", "As 4.05 -1.12 -0.63"]}, "heaped": {"shape": "three-dimensional", "raised_atoms": 1, "distances_between_neighbours_ang": [2.29, 2.38, 2.43, 2.6, 2.68, 2.72, 2.75, 2.81], "each_atom's_nearest_in_the_slab_ang": ["As 2.45, Ga 2.48, As 2.56, As 2.66, Ga 2.69, As 2.75", "Ga 2.39, As 2.52, As 2.53, Ga 2.59, As 2.61", "Ga 2.44, As 2.55, As 2.64", "As 2.48", "Ga 2.52, As 2.59, As 2.63"], "heights_over_the_clean_slab's_highest_atom_but_H_ang": [-0.55, -0.35, 0.33, 2.05, 0.64], "largest_move_of_a_slab_atom_but_H_ang": 1.07, "bader_charge_e": 0.54, "atoms'_Hirshfeld_moments_muB": [0.0, 0.4, 0.5, -0.2, 0.1], "moment_of_the_cell_muB": 1.0, "highest_filled_and_lowest_empty_level_on_the_mesh_from_the_vacuum_eV": [-4.56, -4.06], "binding_within_the_cluster_lifted_off_and_frozen_eV": 14.39, "binding_of_that_frozen_cluster_to_the_slab_eV": 11.78, "distance_to_its_periodic_image_ang": 7.7, "atoms_from_its_middle_ang": ["Re -2.31 0.26 -0.97", "Re -0.02 -1.35 -0.78", "Re 2.03 0.31 -0.09", "Re 0.69 -0.40 1.63", "Re -0.40 1.18 0.22"], "nearest_slab_atoms_ang": ["Ga -0.24 -3.62 -1.49", "Ga 4.18 1.46 -0.22", "As -2.44 -2.01 -0.08", "Ga -4.45 1.37 -0.41", "As 1.94 -2.26 0.54", "Ga -0.43 2.12 -2.12", "As -0.78 -0.30 -2.95", "As 1.54 2.79 -0.39", "Ga 1.95 -1.86 -2.38", "As -2.30 2.87 -0.44", "Ga -2.94 -1.74 -2.65", "As -4.44 0.18 -2.71", "As 3.55 0.07 -2.50"]}, "reacted": {"shape": "three-dimensional", "distances_between_neighbours_ang": [2.51, 2.53, 2.62, 2.66, 2.77, 2.81, 2.93, 2.99, 3.02], "each_atom's_nearest_in_the_slab_ang": ["As 2.44, Ga 2.45, As 2.47, As 2.52, Ga 2.75", "As 2.41, As 2.47, Ga 2.58, Ga 2.60", "As 2.43, Ga 2.48, Ga 2.53, As 2.58, Ga 2.66, As 2.67", "As 2.44, As 2.46, As 2.50", "As 2.39, Ga 2.47, As 2.51, Ga 2.57"], "heights_over_the_clean_slab's_highest_atom_but_H_ang": [-0.47, -0.69, -0.65, 1.38, 0.6], "slab_bonds_parted": {"As–Ga": 9}, "largest_move_of_a_slab_atom_but_H_ang": 3.8, "bader_charge_e": 0.54, "atoms'_Hirshfeld_moments_muB": [0.1, 0.4, 0.1, 0.2, 0.0], "moment_of_the_cell_muB": 1.0, "highest_filled_and_lowest_empty_level_on_the_mesh_from_the_vacuum_eV": [-4.77, -4.34], "distance_to_its_periodic_image_ang": 8.0, "atoms_from_its_middle_ang": ["Re 2.17 0.84 -0.50", "Re -0.73 1.23 -0.72", "Re 0.34 -1.56 -0.69", "Re 0.23 0.14 1.35", "Re -2.01 -0.65 0.56"], "nearest_slab_atoms_ang": ["As -1.69 -0.04 2.85", "As 0.70 0.18 -2.35", "Ga 4.52 1.45 -0.20", "As 2.26 -1.20 0.99", "Ga -4.32 -1.51 0.76", "As 0.81 2.49 0.74", "Ga 0.66 -4.00 -1.03", "As -1.61 -3.11 0.26", "Ga -1.51 -2.07 -2.34", "Ga -3.31 1.33 -0.42", "Ga -1.40 3.45 -1.87", "Ga 2.50 -2.27 -2.07", "Ga 2.52 3.18 -1.89", "As 4.19 -0.44 -2.16", "As -3.51 -0.61 -2.18"]}}, "lone_adatom": {"binding_against_the_free_atom_eV": {"r²SCAN+rVV10": 3.83, "PBEsol": 4.65, "rev-vdW-DF2": 4.0}, "in_r²SCAN+rVV10": {"each_atom's_nearest_in_the_slab_ang": ["Ga 2.46, Ga 2.46, As 2.53, As 2.75, Ga 2.75, As 2.75"], "heights_over_the_clean_slab's_highest_atom_but_H_ang": [-0.39], "largest_move_of_a_slab_atom_but_H_ang": 0.78, "bader_charge_e": 0.23, "atoms'_Hirshfeld_moments_muB": [2.1], "moment_of_the_cell_muB": 3.0, "highest_filled_and_lowest_empty_level_on_the_mesh_from_the_vacuum_eV": [-5.05, -4.17]}}, "free_atom's_unpaired_electrons": {"r²SCAN+rVV10": 5.0, "PBEsol": 5.0, "rev-vdW-DF2": 5.0, "HSE06+D3(BJ)": 5.0}, "bulk_metal_cohesive_energy_eV": {"r²SCAN+rVV10": 7.96, "PBEsol": 8.79, "rev-vdW-DF2": 8.08}, "clean_slab_in_r²SCAN+rVV10": {"band_edges_from_the_vacuum_on_a_2x2_mesh_through_Gamma_eV": [-5.17, -4.16]}, "other_runs": "Those of the lone adatom, the clean slab and the other references are in this pair's record of two atoms, and each smaller cluster's in its own.", "notes_on_the_results": {"doubts": ["Under the flat cluster of 4, a slab atom over 4.5 Å away moved by 0.4 Å, so its energy may include a change of the surface itself.", "Under the heaped cluster of 4, a slab atom over 4.5 Å away moved by 1.2 Å, so its energy may include a change of the surface itself.", "An atom of the heaped cluster of 4 lies 0.7 Å below the slab's highest atom but H, and so in the surface or a hollow of it.", "The lone adatom is only metastable. A separate search found one that stretches or opens a bond of the surface, and is more strongly bound by 0.63 eV in PBEsol (12% of its binding), 0.69 eV in rev-vdW-DF2 (15% of its binding) and 0.69 eV in r²SCAN+rVV10 (15% of its binding).", "With 2, 3, 4 and 5 Re a reacted structure lies lower in r²SCAN+rVV10, so the intact ones that the energies use are only metastable."]}, "run_times": ["relaxations with a learned potential, and not DFT, 5 runs (65 atoms): 1 to 26 s each on one shared H100.", "search for a cluster's structures on the learned potential PET-MAD-S v1.6.0 (65 atoms): 583 s on 8 vCPUs (AMD EPYC).", "search for a cluster's structures on the learned potential PET-OMat-S v1.0.0 (65 atoms): 717 s on 8 vCPUs (AMD EPYC).", "r²SCAN+rVV10 points of a first look at a cluster, in the DFT code, 14 runs (65 atoms): 16 to 31 s each on one H100.", "r²SCAN+rVV10 points of a first look at a cluster (first steps chosen on PET-MAD-S v1.6.0, corrected to them), in the DFT code, 8 runs (65 atoms): 25 to 52 s each on one H100.", "r²SCAN+rVV10 points of a first look at a cluster (first steps chosen on PET-OMat-S v1.0.0, corrected to them), in the DFT code, 4 runs (65 atoms): 26 to 31 s each on one H100.", "r²SCAN+rVV10 points that relax a cluster, in the DFT code, 3 runs (65 atoms): 16 to 69 s each on one H100.", "r²SCAN+rVV10 points that relax a cluster (first steps chosen on PET-MAD-S v1.6.0, corrected to them), in the DFT code (65 atoms): 71 s on one H100.", "r²SCAN+rVV10 points that relax a cluster (first steps chosen on PET-OMat-S v1.0.0, corrected to them), in the DFT code, 2 runs (65 atoms): 21 to 50 s each on one H100.", "r²SCAN+rVV10 points that relax a cluster, with the search for lower states, in the DFT code (65 atoms): 31 s on one H100.", "r²SCAN+rVV10 points that relax a cluster, with the search for lower states (first steps chosen on PET-OMat-S v1.0.0, corrected to them), in the DFT code, 2 runs (65 atoms): 37 to 99 s each on one H100.", "PBEsol points that relax a cluster, with the search for lower states, in the DFT code (65 atoms): 20 s on one H100.", "rev-vdW-DF2 points that relax a cluster, with the search for lower states, in the DFT code (65 atoms): 37 s on one H100.", "r²SCAN+rVV10 single points of a cluster lifted off its slab, with the search for lower states, in the DFT code, 2 runs (5 atoms): 25 to 41 s each on one H100.", "PBEsol points that relax a cluster, with the search for lower states (first steps chosen on PET-OMat-S v1.0.0, corrected to them), in the DFT code (65 atoms): 71 s on one H100.", "rev-vdW-DF2 points that relax a cluster, with the search for lower states (first steps chosen on PET-OMat-S v1.0.0, corrected to them), in the DFT code (65 atoms): 82 s on one H100."]}